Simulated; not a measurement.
{"material": "P4/nmm Bi₂OS₂(001) on P-3m1 SnSe₂(0001)", "family": "junctions of semiconductors and insulators", "design": {"substrate": "SnSe2", "film": "Bi2OS2", "fit": 1}, "method": "One abrupt interface between two stoichiometric slabs in vacuum, at 0 K, with the film strained to the substrate. Indices are on the axes of each space group's standard setting. Each crystal was relaxed beforehand in r²SCAN+rVV10 in VASP. The learned potential PET-MAD ranked its faces and endings, and with D3 chose the arrangement, and but for magnetic metals and some other magnets set the film's thinning and inner displacements and each slab's far face, which DFT holds as they are. r²SCAN+rVV10 in our DFT code (PAW, 480 eV, dipole correction) relaxed up to 6 Å on each side of the interface, and the same atoms of each slab alone, for up to three pairs of endings. The values are those of the pair with the highest work of separation less the cost of its two cuts, which is the potential's less what the bare slabs gain in DFT. Band edges are those of the unstrained bulk crystals in HSE06, plus any spin–orbit shift, lined up by the atoms' potentials in each slab's middle, and followed to the interface along any field there. The spin–orbit shifts of Bi₂OS₂ are HSE06's own, on that build. They're how far the whole zone's edges move, against the mean potential, when the coupling is turned on. The spin–orbit shifts of SnSe₂ are from r²SCAN in VASP.", "check_against_measurements": {"summary": "The valence offsets were compared with published measurements on 103 pairs, whatever face was measured, and the conduction offsets on 40, many of them derived from measured gaps. They were 0.91 and 0.93 eV off (root mean square). Half of the valence offsets were within 0.38 eV, but 19 missed by over 1 eV, and the worst by 3.9 eV. Sorted afterwards, those with a face that is said to be made neutral by a partly filled plane, or with a warning of a field, did no better than predicting no change, and those with a gap of over 6 eV were about 1.2 eV off. The work and the dipole are unchecked. About a fifth of the library was added after this comparison: most of its magnets, ordered alloys and semimetals, every crystal of over 24 atoms, and those with Pr, Nd or a noble gas.", "properties": {"valence offset": {"bar": "missed, with a mean error in a change of 0.92 eV, against a bar of 0.35 and 1.76 for predicting no change", "least_change_taken_as_resolved": "0.95 eV"}, "conduction offset": {"bar": "missed, with a mean error in a change of 0.70 eV, against a bar of 0.35 and 1.42 for predicting no change", "least_change_taken_as_resolved": "0.95 eV"}}}, "warnings": ["Nothing tests how far the two crystals would react in time, or whether this interface could be grown. Other faces, endings or oxygen contents can give very different values."], "caution": "Some of these results are doubtful; see the notes after them.", "substrate": {"formula": "SnSe2", "space_group": "P-3m1", "lattice_lengths_A": [3.835, 3.835, 6.22], "face": "(0001)", "cells_in_the_ending": 1, "outer_planes_before_relaxing": "Se, Sn at 1.6 Å", "on_the_relaxed_bare_face": "each element's outermost atom lies at a depth of 0.0 Å for Se and 1.6 Å for Sn", "hse06_gap_eV": 1.25, "r2scan_rvv10_gap_without_spin_orbit_coupling_eV": 0.89, "spin_orbit_coupling_included": true, "bare_ionisation_energy_eV": 6.46, "bare_electron_affinity_eV": 5.2}, "film": {"formula": "Bi2OS2", "space_group": "P4/nmm", "lattice_lengths_A": [3.951, 3.951, 13.92], "face": "(001)", "cells_in_the_ending": 1, "outer_planes_before_relaxing": "S, Bi at 0.4 Å, S at 2.9 Å", "on_the_relaxed_bare_face": "each element's outermost atom lies at a depth of 0.0 Å for S, 0.4 Å for Bi and 5.5 Å for O", "note": "The lattice lengths are the unstrained crystal's, and the bare levels the strained film's.", "hse06_gap_eV": 0.66, "r2scan_rvv10_gap_without_spin_orbit_coupling_eV": 1.16, "spin_orbit_coupling_included": true, "bare_ionisation_energy_eV": 5.44, "bare_electron_affinity_eV": 4.78}, "fit": "5 cells of Bi₂OS₂(001) on 6 of SnSe₂(0001), with [100] along [11-20], in 76.4 Å² and 172 atoms; the film is strained by +0.9% and −2.9% in the plane and +1.0% along its normal", "values": {"valence_offset_eV": 0.96, "conduction_offset_eV": 0.37, "work_of_separation_J_per_m2": 0.29, "shortest_distance_across_A": 3.56, "interface_dipole_eV": -0.05, "alignment": "staggered (type II), with the lower conduction edge in SnSe₂ and the higher valence edge in Bi₂OS₂"}, "standard_errors": {}, "definitions": {"valence_offset_eV": "The film's valence edge less the substrate's.", "conduction_offset_eV": "The film's conduction edge less the substrate's.", "work_of_separation_J_per_m2": "The energy to part the interface into two relaxed slabs, with the film still strained.", "shortest_distance_across_A": "The shortest distance between an atom of the substrate and one of the film.", "interface_dipole_eV": "How far joining raises the film's levels against the substrate's, from where a common vacuum level puts them."}, "search": ["the learned potential PET-MAD, with D3's dispersion, relaxed 32 placings, and has a work of separation of 0.32 J/m² for this one", "SnSe₂ ends, before relaxing and in one cell of its face, in Se, Sn at 1.6 Å", "Bi₂OS₂ ends, before relaxing and in one cell of its face, in S, Bi at 0.4 Å, S at 2.9 Å"], "other_endings": [], "bonding": "shortest distance across 3.56 Å (S–Se, the film's atom first); contacts within 1.17 times their covalent radii and 0.7 Å of both atoms' shortest: none", "structure": {"cell_A": [[3.834, 0.0, 0.0], [0.0, 19.925, 0.0], [0.0, 0.0, 64.0]], "symbols": "Se Sn Se Se Sn Se Se Sn Se Se Sn Se Se Sn Se Se Sn Se Se Sn Se Se Sn Se Se Sn Se Se Sn Se Se Sn Se Se Sn Se Se Sn Se Se Sn Se Se Sn Se Se Sn Se Se Sn Se Se Sn Se Se Sn Se Se Sn Se Se Sn Se Se Sn Se Se Sn Se Se Sn Se S Bi S Bi O O Bi S Bi S S Bi S Bi O O Bi S Bi S S Bi S Bi O O Bi S Bi S S Bi S Bi O O Bi S Bi S S Bi S Bi O O Bi S Bi S S Bi S Bi O O Bi S Bi S S Bi S Bi O O Bi S Bi S S Bi S Bi O O Bi S Bi S S Bi S Bi O O Bi S Bi S S Bi S Bi O O Bi S Bi S", "substrate_atoms": 72, "positions_from_the_learned_potential_A": [[1.92, 1.11, 7.0], [0.01, 0.0, 8.57], [0.0, 2.22, 10.14], [1.92, 1.11, 13.17], [0.0, 0.0, 14.75], [3.83, 2.21, 16.32], [1.92, 1.11, 19.39], [0.0, 0.0, 20.97], [3.83, 2.21, 22.54], [1.92, 1.11, 25.64], [3.83, 19.9, 27.19], [0.01, 2.17, 28.79], [0.01, 4.43, 7.0], [1.93, 3.32, 8.57], [1.92, 5.54, 10.14], [0.0, 4.43, 13.17], [1.92, 3.32, 14.75], [1.92, 5.53, 16.32], [0.0, 4.43, 19.39], [1.92, 3.32, 20.97], [1.92, 5.53, 22.54], [3.82, 4.41, 25.66], [1.91, 3.31, 27.22], [1.9, 5.56, 28.78], [1.92, 7.75, 7.0], [0.01, 6.64, 8.57], [0.0, 8.86, 10.14], [1.92, 7.75, 13.17], [0.0, 6.64, 14.75], [0.0, 8.86, 16.32], [1.92, 7.75, 19.39], [0.0, 6.64, 20.97], [0.0, 8.86, 22.54], [1.92, 7.71, 25.59], [3.83, 6.66, 27.19], [0.01, 8.92, 28.69], [0.01, 11.07, 7.0], [1.93, 9.97, 8.57], [1.92, 12.18, 10.14], [0.0, 11.07, 13.17], [1.92, 9.96, 14.75], [1.92, 12.18, 16.32], [0.0, 11.07, 19.39], [1.92, 9.96, 20.97], [1.92, 12.18, 22.54], [3.81, 11.06, 25.5], [1.91, 9.98, 27.07], [1.89, 12.2, 28.64], [1.92, 14.4, 7.0], [0.01, 13.29, 8.57], [0.0, 15.5, 10.14], [1.92, 14.39, 13.17], [0.0, 13.28, 14.75], [3.83, 15.5, 16.32], [1.92, 14.39, 19.39], [0.0, 13.28, 20.97], [3.83, 15.5, 22.54], [1.92, 14.4, 25.5], [3.83, 13.28, 27.05], [0.01, 15.46, 28.66], [0.01, 17.72, 7.0], [1.93, 16.61, 8.57], [1.92, 18.82, 10.14], [3.83, 17.71, 13.17], [1.92, 16.6, 14.75], [1.92, 18.82, 16.32], [3.83, 17.71, 19.39], [1.92, 16.6, 20.97], [1.92, 18.82, 22.54], [3.82, 17.74, 25.56], [1.91, 16.58, 27.09], [1.9, 18.75, 28.74], [1.49, 17.91, 57.0], [3.4, 19.91, 56.61], [3.4, 19.91, 54.12], [1.49, 17.91, 52.77], [1.49, 19.91, 51.51], [3.4, 17.91, 51.48], [3.4, 19.91, 50.22], [1.49, 17.91, 48.85], [1.49, 17.91, 46.34], [3.4, 19.9, 45.94], [1.49, 17.91, 42.99], [3.4, 19.91, 42.59], [3.4, 19.91, 40.08], [1.49, 17.91, 38.7], [1.49, 19.91, 37.45], [3.4, 17.91, 37.41], [3.4, 19.91, 36.16], [1.48, 17.94, 34.86], [1.47, 17.93, 32.35], [3.41, 19.91, 32.03], [1.49, 13.93, 57.0], [3.4, 15.92, 56.61], [3.4, 15.92, 54.12], [1.49, 13.93, 52.77], [1.49, 15.92, 51.51], [3.4, 13.93, 51.48], [3.4, 15.92, 50.22], [1.49, 13.93, 48.85], [1.49, 13.93, 46.34], [3.4, 15.92, 45.94], [1.49, 13.93, 42.99], [3.4, 15.92, 42.59], [3.4, 15.92, 40.08], [1.49, 13.93, 38.7], [1.49, 15.92, 37.45], [3.4, 13.93, 37.41], [3.4, 15.92, 36.16], [1.49, 13.91, 34.83], [1.47, 13.93, 32.33], [3.4, 15.93, 32.25], [1.49, 9.94, 57.0], [3.4, 11.94, 56.61], [3.4, 11.94, 54.12], [1.49, 9.94, 52.77], [1.49, 11.94, 51.51], [3.4, 9.94, 51.48], [3.4, 11.94, 50.22], [1.49, 9.94, 48.85], [1.49, 9.94, 46.34], [3.4, 11.94, 45.94], [1.49, 9.94, 42.99], [3.4, 11.94, 42.59], [3.4, 11.94, 40.08], [1.49, 9.94, 38.7], [1.49, 11.94, 37.45], [3.4, 9.94, 37.41], [3.4, 11.94, 36.16], [1.49, 9.96, 34.82], [1.47, 9.94, 32.32], [3.42, 11.94, 32.02], [1.49, 5.96, 57.0], [3.4, 7.95, 56.61], [3.4, 7.95, 54.12], [1.49, 5.96, 52.77], [1.49, 7.95, 51.51], [3.4, 5.96, 51.48], [3.4, 7.95, 50.22], [1.49, 5.96, 48.85], [1.49, 5.96, 46.34], [3.4, 7.95, 45.94], [1.49, 5.96, 42.99], [3.4, 7.95, 42.59], [3.4, 7.95, 40.08], [1.49, 5.96, 38.7], [1.49, 7.95, 37.45], [3.4, 5.96, 37.41], [3.4, 7.95, 36.16], [1.48, 5.95, 34.87], [1.48, 5.95, 32.36], [3.4, 7.94, 32.16], [1.49, 1.98, 57.0], [3.4, 3.97, 56.61], [3.4, 3.97, 54.12], [1.49, 1.97, 52.77], [1.49, 3.97, 51.51], [3.4, 1.97, 51.48], [3.4, 3.97, 50.22], [1.49, 1.97, 48.85], [1.49, 1.97, 46.34], [3.4, 3.97, 45.94], [1.49, 1.97, 42.99], [3.4, 3.97, 42.59], [3.4, 3.97, 40.08], [1.49, 1.97, 38.7], [1.49, 3.97, 37.45], [3.4, 1.97, 37.41], [3.4, 3.97, 36.16], [1.49, 1.97, 34.82], [1.47, 1.98, 32.32], [3.41, 3.98, 32.04]], "relaxed_positions_A": [[1.92, 1.11, 7.0], [0.01, 0.0, 8.57], [0.0, 2.22, 10.14], [1.92, 1.11, 13.17], [0.0, 0.0, 14.75], [3.83, 2.21, 16.32], [1.92, 1.11, 19.39], [0.0, 0.0, 20.97], [3.83, 2.21, 22.54], [1.92, 1.11, 25.65], [3.83, 19.91, 27.21], [0.0, 2.18, 28.81], [0.01, 4.43, 7.0], [1.93, 3.32, 8.57], [1.92, 5.54, 10.14], [0.0, 4.43, 13.17], [1.92, 3.32, 14.75], [1.92, 5.53, 16.32], [0.0, 4.43, 19.39], [1.92, 3.32, 20.97], [1.92, 5.53, 22.54], [3.83, 4.41, 25.67], [1.91, 3.31, 27.24], [1.9, 5.56, 28.8], [1.92, 7.75, 7.0], [0.01, 6.64, 8.57], [0.0, 8.86, 10.14], [1.92, 7.75, 13.17], [0.0, 6.64, 14.75], [0.0, 8.86, 16.32], [1.92, 7.75, 19.39], [0.0, 6.64, 20.97], [0.0, 8.86, 22.54], [1.92, 7.71, 25.6], [3.84, 6.66, 27.21], [0.02, 8.93, 28.7], [0.01, 11.07, 7.0], [1.93, 9.97, 8.57], [1.92, 12.18, 10.14], [0.0, 11.07, 13.17], [1.92, 9.96, 14.75], [1.92, 12.18, 16.32], [0.0, 11.07, 19.39], [1.92, 9.96, 20.97], [1.92, 12.18, 22.54], [3.82, 11.06, 25.49], [1.91, 9.98, 27.08], [1.89, 12.2, 28.64], [1.92, 14.4, 7.0], [0.01, 13.29, 8.57], [0.0, 15.5, 10.14], [1.92, 14.39, 13.17], [0.0, 13.28, 14.75], [3.83, 15.5, 16.32], [1.92, 14.39, 19.39], [0.0, 13.28, 20.97], [3.83, 15.5, 22.54], [1.92, 14.39, 25.49], [3.83, 13.28, 27.06], [0.01, 15.46, 28.66], [0.01, 17.72, 7.0], [1.93, 16.61, 8.57], [1.92, 18.82, 10.14], [3.83, 17.71, 13.17], [1.92, 16.6, 14.75], [1.92, 18.82, 16.32], [3.83, 17.71, 19.39], [1.92, 16.6, 20.97], [1.92, 18.82, 22.54], [3.82, 17.74, 25.56], [1.91, 16.58, 27.1], [1.9, 18.75, 28.75], [1.48, 17.92, 57.06], [3.39, 19.91, 56.67], [3.4, 19.91, 54.18], [1.48, 17.92, 52.82], [1.48, 19.91, 51.57], [3.4, 17.92, 51.53], [3.4, 19.91, 50.28], [1.48, 17.92, 48.91], [1.48, 17.92, 46.4], [3.4, 19.91, 46.0], [1.48, 17.92, 43.05], [3.4, 19.91, 42.64], [3.4, 19.91, 40.14], [1.48, 17.92, 38.76], [1.48, 19.91, 37.51], [3.4, 17.92, 37.47], [3.4, 19.91, 36.22], [1.48, 17.94, 34.88], [1.48, 17.93, 32.4], [3.41, 19.91, 32.0], [1.48, 13.93, 57.06], [3.39, 15.93, 56.67], [3.4, 15.93, 54.18], [1.48, 13.93, 52.82], [1.48, 15.92, 51.57], [3.4, 13.93, 51.53], [3.4, 15.92, 50.28], [1.48, 13.93, 48.91], [1.48, 13.93, 46.4], [3.4, 15.92, 46.0], [1.48, 13.93, 43.05], [3.4, 15.92, 42.64], [3.4, 15.92, 40.14], [1.48, 13.93, 38.76], [1.48, 15.92, 37.51], [3.4, 13.93, 37.47], [3.4, 15.92, 36.22], [1.48, 13.91, 34.86], [1.48, 13.93, 32.38], [3.39, 15.93, 32.16], [1.48, 9.95, 57.06], [3.39, 11.94, 56.67], [3.4, 11.94, 54.18], [1.48, 9.95, 52.82], [1.48, 11.94, 51.57], [3.4, 9.95, 51.53], [3.4, 11.94, 50.28], [1.48, 9.95, 48.91], [1.48, 9.95, 46.4], [3.4, 11.94, 46.0], [1.48, 9.95, 43.05], [3.4, 11.94, 42.64], [3.4, 11.94, 40.14], [1.48, 9.95, 38.76], [1.48, 11.94, 37.51], [3.4, 9.95, 37.47], [3.4, 11.94, 36.22], [1.48, 9.95, 34.85], [1.48, 9.94, 32.37], [3.41, 11.93, 32.0], [1.48, 5.96, 57.06], [3.39, 7.96, 56.67], [3.4, 7.96, 54.18], [1.48, 5.96, 52.82], [1.48, 7.95, 51.57], [3.4, 5.96, 51.53], [3.4, 7.95, 50.28], [1.48, 5.96, 48.91], [1.48, 5.96, 46.4], [3.4, 7.95, 46.0], [1.48, 5.96, 43.05], [3.4, 7.95, 42.64], [3.4, 7.95, 40.14], [1.48, 5.96, 38.76], [1.48, 7.95, 37.51], [3.4, 5.96, 37.47], [3.4, 7.95, 36.22], [1.48, 5.95, 34.89], [1.48, 5.95, 32.4], [3.39, 7.93, 32.1], [1.48, 1.98, 57.06], [3.39, 3.97, 56.67], [3.4, 3.97, 54.18], [1.48, 1.98, 52.82], [1.48, 3.97, 51.57], [3.4, 1.98, 51.53], [3.4, 3.97, 50.28], [1.48, 1.98, 48.91], [1.48, 1.98, 46.4], [3.4, 3.97, 46.0], [1.48, 1.98, 43.05], [3.4, 3.97, 42.64], [3.4, 3.97, 40.14], [1.48, 1.98, 38.76], [1.48, 3.97, 37.51], [3.4, 1.98, 37.47], [3.4, 3.97, 36.22], [1.48, 1.98, 34.85], [1.48, 1.98, 32.36], [3.4, 3.98, 32.01]], "largest_force_eV_per_A": 0.037}, "notes_on_the_results": {"warnings": ["The comparison with measurements had no search of the whole zone, and took every spin–orbit shift from r²SCAN, so it doesn't test how the edges of Bi₂OS₂ are found here."]}, "run_times": ["structure search with the learned potential PET-MAD and D3 (172 atoms): 240 s on 16 vCPUs (AMD EPYC).", "r²SCAN+rVV10 potentials and edges of a bulk crystal in our DFT code, 2 runs (3 to 10 atoms): 5 s each on 16 vCPUs (AMD EPYC, Intel Xeon).", "HSE06 band edges of a bulk crystal in our DFT code, 2 runs (3 to 10 atoms): 6 to 9 s each on 16 vCPUs (AMD EPYC).", "r²SCAN+rVV10 relaxation of a slab in our DFT code, 3 runs (72 to 172 atoms): 46 to 413 s each on 16 vCPUs (AMD EPYC, Intel Xeon).", "r²SCAN+rVV10 single point of a slab in our DFT code (172 atoms): 443 s on 60 vCPUs (Intel Xeon).", "r²SCAN+rVV10 single point of a slab in our DFT code, 2 runs (72 to 100 atoms): 64 to 101 s each on 16 vCPUs (AMD EPYC, Intel Xeon).", "HSE06 band edges of SnSe₂, at listed points and over the zone, in our DFT code (3 atoms): 13 s on 16 vCPUs (AMD EPYC).", "HSE06 band edges of Bi₂OS₂, at listed points and over the zone, in our DFT code (10 atoms): 23 s on 16 vCPUs (Intel Xeon).", "HSE06 band edges of Bi₂OS₂ over the zone, without and with spin–orbit coupling, each started from r²SCAN, in our DFT code (10 atoms): 63 s on 16 vCPUs (Intel Xeon)."]}